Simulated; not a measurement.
{"formula": "Sr3Pt8Ga", "space_group": "R3m", "property": "Bader charges", "method": {"name": "r²SCAN, with Bader's analysis of the density", "program": "our DFT code", "known_error": "In our tests on over 100 crystals, our DFT code's and VASP's mean charges of an element differed by 0.01 e in the median, and by about 0.3 e at most, in perchlorates, where our DFT code's match a calculation with all the electrons."}, "notes": ["Sites are numbered by element in the order of the structure's list, and are given only where an element's atoms differ by 0.05 e or more.", "A Bader charge is not an oxidation state: in a salt it's usually smaller, and in an alloy it also counts how the atoms share the space.", "Our own script averages the atoms' charges, and gives any maximum of the density on a bond between two like atoms of a non-metal or metalloid to those atoms.", "Electrons between the atoms, as in an electride, count as an atom's unless the density has a maximum there.", "The values leave out spin–orbit coupling."], "caution": "The crystal's structure or ground state is in some doubt; see the notes after the results.", "structure": {"cell": {"a": 5.503, "c": 26.682}, "sites": [["Sr", "3a", 0, 0, 0], ["Sr", "3a", 0, 0, 0.1298], ["Sr", "3a", 0, 0, 0.5154], ["Pt", "3a", 0, 0, 0.3152], ["Pt", "3a", 0, 0, 0.8169], ["Pt", "9b", 0.1664, 0.8336, 0.3995], ["Pt", "9b", 0.1664, 0.8336, 0.9006], ["Ga", "3a", 0, 0, 0.6533]], "relaxed_in": "r²SCAN", "starting_structure": "a guess, made by putting other elements into a known structure and scaling its cell"}, "values": {"mean_charges_e": {"Sr": 1.39, "Pt": -0.58, "Ga": 0.48}, "charges_of_unlike_sites_e": {"Pt1": -0.48, "Pt2": -0.63, "Pt3": -0.63, "Pt4": -0.55}, "mean_basin_volumes_Å3": {"Sr": 16.4, "Pt": 20.8, "Ga": 17.3}}, "ground_state": {"method": "r²SCAN", "program": "our DFT code", "energy_above_hull_meV_per_atom": 70, "magnetic_order": "none"}, "notes_on_the_results": {"notes": ["The remaining notes are on the crystal's structure and ground state.", "The crystal's relaxation moved far from the starting structure."]}, "run_times": {"this_property": ["Our DFT code, r²SCAN single point with Bader charges (12 atoms, 500 k-points): 93 s on 4 vCPUs (Intel Xeon)."]}}